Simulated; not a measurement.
{"formula": "SrPt3Al9", "space_group": "R32", "property": "plasma frequency and Fermi velocity", "method": {"name": "r²SCAN", "program": "The DFT code and BoltzTraP2 26.3.1", "known_error": "In our tests on 28 metals, its plasma frequencies missed the measured ones by 13% in the median and were mostly too high, most of all in the magnets Fe and FeSn, at 1.7 and 2.6 times the measured."}, "notes": ["BoltzTraP2 interpolated the bands from 396 irreducible k-points. The sums over the Fermi surface are at 300 K, without spin–orbit coupling. The plasma frequency is Drude's, unscreened. All electrons are taken to have one mean free path λ, which isn't calculated. Correlations that make electrons heavier are left out."], "values": {"plasma_frequency_eV": 3.31, "rms_fermi_velocity_1e5_m_per_s": 5.79, "resistivity_times_mean_free_path_1e-16_ohm_m2": 29.2, "lowest_plasma_frequency_eV": 2.21, "highest_plasma_frequency_eV": 3.74, "resistivity_times_mean_free_path_along_best_axis_1e-16_ohm_m2": 23.6, "resistivity_times_mean_free_path_along_worst_axis_1e-16_ohm_m2": 55.7}, "structure": {"cell": {"a": 7.523, "c": 28.784}, "sites": [["Sr", "6c", 0, 0, 0.1667], ["Pt", "18f", 0, 0.6602, 0.417], ["Al", "6c", 0, 0, 0.0496], ["Al", "6c", 0, 0, 0.2839], ["Al", "6c", 0, 0, 0.3826], ["Al", "9d", 0.6677, 0, 0], ["Al", "9e", 0.7995, 0, 0.5], ["Al", "18f", 0, 0.3251, 0.569]], "relaxed_in": "r²SCAN", "starting_structure": "a guess, made by putting other elements into another crystal's structure, and relaxing or resizing it with learned potentials"}, "ground_state": {"method": "r²SCAN", "program": "dft", "energy_above_hull_meV_per_atom": 0, "magnetic_order": "none"}, "notes_on_the_results": {"notes": ["The plasma frequency is 3.74 eV in the ab plane and 2.21 along c, with a root mean square of 3.31. On their own k-mesh, these sums have 0.23 states per eV and atom at the Fermi level.", "The resistivity times λ is 23.6 × 10⁻¹⁶ Ω m² in the ab plane and 55.7 along c, with a harmonic mean of 29.2."]}, "run_times": {"this_property": ["r²SCAN single point with band energies, 7 runs (26 atoms, 108 k-points): from 21 s (bands at 28 k-points) to 1.9 min (bands at 320 k-points) on 16 vCPUs (AMD EPYC), summing to 8.2 min.", "BoltzTraP2, band interpolation and Boltzmann transport, 4 runs (26 atoms, 6 bands): from 3 s (28 irreducible k-points) to 4 s (396 irreducible k-points) on 4 vCPUs (Intel Xeon), summing to 14 s.", "Together these used 2.2 vCPU-hours."]}}